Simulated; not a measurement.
{"series": "Ordered monolayers: R–SH → RS* + ½ H₂; bare Ag(111); 3.97 molecules per nm²", "what_changes": "the tail", "about": "These values are gathered from the members' own records, and the series may have further members that aren't given here. A pair of members is compared in the methods that have both. The methods disagree on it if two put it in opposite orders, each by more than any stated margin, and it's otherwise too close to tell if one is within that margin. Signs are counted likewise. A percentage is null where the mean size is within the margin. Agreement between methods doesn't show that they're right.", "quantities": [{"quantity": "the energy of the equation, per molecule, in eV", "methods_and_checks": ["Plane-wave PAW DFT in VASP 6.6.1, at 0 K with no vibrations. rev-vdW-DF2 relaxed the structures, and r²SCAN+rVV10, optB88-vdW and BEEF-vdW are single points on those. These calculations missed our marks against measured monolayers, as their changes of work function are off by 69 to 87%, mostly too negative, and their energies are unchecked. A second, harder search of 55 random layers found a packing over 0.1 eV lower for 3 of them, by up to 0.3 eV (16%). It moved their changes of work function, which depend strongly on the packing, by about 0.14 eV (12%) on average, and by up to 1.6 eV."], "members": [{"member": "R = ethyl", "rev-vdW-DF2": -0.79, "r²SCAN+rVV10": -0.94, "optB88-vdW": -0.86, "BEEF-vdW": -0.42}, {"member": "R = butyl", "rev-vdW-DF2": -0.98, "r²SCAN+rVV10": -1.12, "optB88-vdW": -1.11, "BEEF-vdW": -0.59}, {"member": "R = pentafluorophenyl", "rev-vdW-DF2": -0.93, "r²SCAN+rVV10": -1.24, "optB88-vdW": -1.14, "BEEF-vdW": -0.6}, {"member": "R = phenyl", "rev-vdW-DF2": -0.98, "r²SCAN+rVV10": -1.18, "optB88-vdW": -1.12, "BEEF-vdW": -0.52}, {"member": "R = benzyl", "rev-vdW-DF2": -1.08, "r²SCAN+rVV10": -1.24, "optB88-vdW": -1.25, "BEEF-vdW": -0.7}, {"member": "R = octyl", "rev-vdW-DF2": -1.28, "r²SCAN+rVV10": -1.46, "optB88-vdW": -1.56, "BEEF-vdW": -0.75}, {"member": "R = 11-aminoundecyl", "rev-vdW-DF2": -1.66, "r²SCAN+rVV10": -1.85, "optB88-vdW": -2.07, "BEEF-vdW": -1.05}, {"member": "R = 11-hydroxyundecyl", "rev-vdW-DF2": -1.63, "r²SCAN+rVV10": -1.84, "optB88-vdW": -2.03, "BEEF-vdW": -0.99}, {"member": "R = undec-10-enyl", "rev-vdW-DF2": -1.52, "r²SCAN+rVV10": -1.69, "optB88-vdW": -1.88, "BEEF-vdW": -0.96}, {"member": "R = undecyl", "rev-vdW-DF2": -1.55, "r²SCAN+rVV10": -1.73, "optB88-vdW": -1.93, "BEEF-vdW": -0.94}, {"member": "R = 12,12,12-trifluorododecyl", "rev-vdW-DF2": -1.67, "r²SCAN+rVV10": -1.89, "optB88-vdW": -2.12, "BEEF-vdW": -1.06}, {"member": "R = biphenyl-4-yl", "rev-vdW-DF2": -1.36, "r²SCAN+rVV10": -1.57, "optB88-vdW": -1.64, "BEEF-vdW": -0.78}, {"member": "R = dodecyl", "rev-vdW-DF2": -1.62, "r²SCAN+rVV10": -1.82, "optB88-vdW": -2.05, "BEEF-vdW": -0.98}, {"member": "R = octadecyl", "rev-vdW-DF2": -2.15, "r²SCAN+rVV10": -2.36, "optB88-vdW": -2.78, "BEEF-vdW": -1.36}], "agreement": {"margin": 0.1, "all methods": {"on_each_member's_sign": {"agree": 14, "disagree": 0}, "on_each_pair's_order": {"agree": 68, "disagree": 0, "too_close_to_tell": 23}}, "r²SCAN+rVV10 against rev-vdW-DF2": {"on_each_member's_sign": {"agree": 14, "disagree": 0}, "on_each_pair's_order": {"agree": 74, "disagree": 0, "too_close_to_tell": 17}, "mean_difference": -0.195, "mean_absolute_difference_as_percent_of_the_mean_size": 14.2, "mean_absolute_difference_in_changes_between_members_as_percent_of_their_mean_size": 9.8}, "optB88-vdW against rev-vdW-DF2": {"on_each_member's_sign": {"agree": 14, "disagree": 0}, "on_each_pair's_order": {"agree": 75, "disagree": 0, "too_close_to_tell": 16}, "mean_difference": -0.31, "mean_absolute_difference_as_percent_of_the_mean_size": 22.6, "mean_absolute_difference_in_changes_between_members_as_percent_of_their_mean_size": 40.9}, "BEEF-vdW against rev-vdW-DF2": {"on_each_member's_sign": {"agree": 14, "disagree": 0}, "on_each_pair's_order": {"agree": 68, "disagree": 0, "too_close_to_tell": 23}, "mean_difference": 0.536, "mean_absolute_difference_as_percent_of_the_mean_size": 39.1, "mean_absolute_difference_in_changes_between_members_as_percent_of_their_mean_size": 34.5}}}, {"quantity": "the change of work function, in eV", "methods_and_checks": ["Plane-wave PAW DFT in VASP 6.6.1, at 0 K with no vibrations. rev-vdW-DF2 relaxed the structures, and r²SCAN+rVV10, optB88-vdW and BEEF-vdW are single points on those. These calculations missed our marks against measured monolayers, as their changes of work function are off by 69 to 87%, mostly too negative, and their energies are unchecked. A second, harder search of 55 random layers found a packing over 0.1 eV lower for 3 of them, by up to 0.3 eV (16%). It moved their changes of work function, which depend strongly on the packing, by about 0.14 eV (12%) on average, and by up to 1.6 eV."], "members": [{"member": "R = ethyl", "rev-vdW-DF2": -0.61, "r²SCAN+rVV10": -0.53, "optB88-vdW": -0.56, "BEEF-vdW": -0.38}, {"member": "R = butyl", "rev-vdW-DF2": -0.6, "r²SCAN+rVV10": -0.5, "optB88-vdW": -0.54, "BEEF-vdW": -0.37}, {"member": "R = pentafluorophenyl", "rev-vdW-DF2": 1.04, "r²SCAN+rVV10": 1.08, "optB88-vdW": 1.09, "BEEF-vdW": 1.31}, {"member": "R = phenyl", "rev-vdW-DF2": -0.56, "r²SCAN+rVV10": -0.48, "optB88-vdW": -0.5, "BEEF-vdW": -0.33}, {"member": "R = benzyl", "rev-vdW-DF2": -0.63, "r²SCAN+rVV10": -0.53, "optB88-vdW": -0.59, "BEEF-vdW": -0.4}, {"member": "R = octyl", "rev-vdW-DF2": -0.78, "r²SCAN+rVV10": -0.71, "optB88-vdW": -0.72, "BEEF-vdW": -0.57}, {"member": "R = 11-aminoundecyl", "rev-vdW-DF2": -0.71, "r²SCAN+rVV10": -0.63, "optB88-vdW": -0.67, "BEEF-vdW": -0.48}, {"member": "R = 11-hydroxyundecyl", "rev-vdW-DF2": -0.38, "r²SCAN+rVV10": -0.3, "optB88-vdW": -0.34, "BEEF-vdW": -0.16}, {"member": "R = undec-10-enyl", "rev-vdW-DF2": -0.46, "r²SCAN+rVV10": -0.37, "optB88-vdW": -0.43, "BEEF-vdW": -0.23}, {"member": "R = undecyl", "rev-vdW-DF2": -0.72, "r²SCAN+rVV10": -0.64, "optB88-vdW": -0.68, "BEEF-vdW": -0.5}, {"member": "R = 12,12,12-trifluorododecyl", "rev-vdW-DF2": 0.41, "r²SCAN+rVV10": 0.49, "optB88-vdW": 0.44, "BEEF-vdW": 0.63}, {"member": "R = biphenyl-4-yl", "rev-vdW-DF2": -0.64, "r²SCAN+rVV10": -0.54, "optB88-vdW": -0.58, "BEEF-vdW": -0.4}, {"member": "R = dodecyl", "rev-vdW-DF2": -0.76, "r²SCAN+rVV10": -0.69, "optB88-vdW": -0.73, "BEEF-vdW": -0.55}, {"member": "R = octadecyl", "rev-vdW-DF2": -0.77, "r²SCAN+rVV10": -0.7, "optB88-vdW": -0.73, "BEEF-vdW": -0.56}], "agreement": {"margin": 0.3, "all methods": {"on_each_member's_sign": {"agree": 12, "disagree": 0, "too_close_to_tell": 2}, "on_each_pair's_order": {"agree": 30, "disagree": 0, "too_close_to_tell": 61}}, "r²SCAN+rVV10 against rev-vdW-DF2": {"on_each_member's_sign": {"agree": 13, "disagree": 0, "too_close_to_tell": 1}, "on_each_pair's_order": {"agree": 32, "disagree": 0, "too_close_to_tell": 59}, "mean_difference": 0.08, "mean_absolute_difference_as_percent_of_the_mean_size": 12.3, "mean_absolute_difference_in_changes_between_members_as_percent_of_their_mean_size": 3.6}, "optB88-vdW against rev-vdW-DF2": {"on_each_member's_sign": {"agree": 14, "disagree": 0}, "on_each_pair's_order": {"agree": 30, "disagree": 0, "too_close_to_tell": 61}, "mean_difference": 0.045, "mean_absolute_difference_as_percent_of_the_mean_size": 6.9, "mean_absolute_difference_in_changes_between_members_as_percent_of_their_mean_size": 2.8}, "BEEF-vdW against rev-vdW-DF2": {"on_each_member's_sign": {"agree": 12, "disagree": 0, "too_close_to_tell": 2}, "on_each_pair's_order": {"agree": 32, "disagree": 0, "too_close_to_tell": 59}, "mean_difference": 0.227, "mean_absolute_difference_as_percent_of_the_mean_size": 35.1, "mean_absolute_difference_in_changes_between_members_as_percent_of_their_mean_size": 3.4}}}]}